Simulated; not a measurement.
{"film": "amorphous InGaZnO₄ of low density (4.75 g/cm³)", "defect": "one F in place of an O", "series": "F atoms in place of O in amorphous InGaZnO₄ of low density (4.75 g/cm³), from site to site", "method": "Plane-wave PAW DFT in our DFT code, at the one k-point (¼, ¼, ¼) and at the film's own fixed lattice. r²SCAN found the structures, with the middle of a smooth cutoff at 330 eV in the searches and then at 540 eV. HSE06, DD-PBE0 and HISS are single points at those structures, at 510 eV. DD-PBE0 has 1/ε∞ = 0.337 of exact exchange, by the film's calculated ε∞, and HISS is a double range-separated hybrid. An even number of electrons was relaxed without spin, and then tested for a lower magnetic state in r²SCAN, but not in the hybrids. \"HSE06, relaxed\" is no single point, but has each structure converged again in HSE06. At each charge DFT relaxed starting structures about the site. Where a first round of those gave a form of the wanted sort, with an even number of electrons, a learned potential proposed more. The lowest form of that sort was taken, which needn't be the lowest in the cell. Where hops were searched, it then settled, step by step, into any lower minimum that it reaches with its charge kept, either over less than 0.2 eV or, if that minimum is no hop away, by a way no higher than its lowest hop. The film wasn't annealed about it. At +1 it's the ion F⁻ at the chosen O's site, or within 2.5 Å of it. At −1, r²SCAN searched for a form that traps two further electrons on metals, of which one lies within 4.2 Å of that site or of the ion. Where there is none, or the level (+1/−1) lies over the conduction edge, it's a shallow donor as far as this search shows, and any such trap is at most metastable. Its starts had the ion at or beside its site, so that form and level are for an ion that has had no time to diffuse away. Parting into a neutral vacancy and a distant ion is often lower, and is estimated apart, where both were calculated. That adds the vacancy's formation energy to that of the added ion that is its cell's lowest in r²SCAN, with no interaction or barrier. Charge 0 wasn't searched, since all three traps of one electron that we tested gave it to the band in a larger cell. A hop moves the defect by over 1.5 Å, or changes which anions are bonded to each other. It keeps its charge all the way, and in r²SCAN has a barrier back of at least 0.15 eV. Ways on which the charge leaves for a band weren't aimed at, and don't count. A move of under 2.5 Å counts only if the ion both loses a metal and gains one. Changing places with an O was hardly searched. A hop may only cross the void that it's in, and leaving that can take several times as much, so the lowest doesn't show how mobile it is. Its hops were aimed at places between the film's atoms. Most leave its own site vacant, though an O may move in. Those by way of a second vacancy, which may be far lower, weren't searched. A hop's barrier is r²SCAN's highest saddle over the start, with no zero-point energy or correction for images. Where it has several, those within 0.1 eV of that one were tested too, and some lower ones, as where its prefactor is large. Its rate adds the waiting time over any of them that lengthens the wait by a quarter or more in some method. An untested one may still be the slowest. A rate is along that one way, and counts no time in any minimum but the start. A hop's end may fall further. A single hop may be undone, so these aren't the activation energies of diffusion. Climbing-image nudged elastic bands (NEBs) ran towards the likeliest neighbouring minima. A saddle was sought at each hump, and any that converged was relaxed down both sides, until saddles, or NEBs with no hump, joined the two ends, or a few rounds had run. The lowest hops found are given, with each sort of end in turn. Rates are from harmonic transition-state theory with quantum modes and no thermal expansion, times Skodje and Truhlar's tunnelling factor for a parabolic barrier. A prefactor is one saddle's rate divided by exp(−barrier/kT), so it includes the zero-point energy, which the barrier leaves out. Every method's rate has r²SCAN's prefactor, in which any other mode within 15 cm⁻¹ of zero counts as 15. The modes are the whole cell's, at the lower cutoff. Structures and charges are r²SCAN's. A way that was still unjoined after a few rounds of NEBs was dropped, unless those put it under every joined hop, in which case more were run. In, Ga and Zn count as bonded to O, F or N within 2.65, 2.35 and 2.5 Å, and to Cl within 0.35 more. Two anions are bonded within 2.1 Å, or 2.3 with Cl. A metal's count of O leaves out an added O₂. Its bond to O is broken or made if it passes that length by 0.15 Å on both sides.", "film's_making": "The film is modelled by 8 cubic, periodic and stoichiometric cells of 168 atoms, with no surface and no hydrogen of their own. A learned potential cooled each from a melt, at 10 K/ps from 1,900 to 700 K, in a swollen box that it then released, which left it less dense, with wider voids. r²SCAN relaxed the cells to zero pressure, though a cube keeps a shear stress of about 1 GPa, and aged them: it put a vacancy (neutral, and +2) or a proton at each O, or a hydride beside each metal atom, relaxed, undid that and relaxed again, and kept any form that was over 0.04 eV lower with no O–O or metal–metal bond. A wider search can still find lower ones. A sputtered or ALD film isn't made so, and its structure may differ.", "known_errors": "At 14 sites of seven such defects in two compositions, r²SCAN's search was repeated with about twice the starts and paths. Two, of F and Cl in an O's place, found lower starts and hadn't ended. Of the others' 14 lowest barriers, eight stayed within 0.05 eV, and six fell, by 3 to 23%, so a lower hop is often missed. Converged again in cells four times as large, in r²SCAN at the lower cutoff, 13 barriers moved by 0.06 eV (root mean square; 4% of their mean), and one of them by about 20%. Another, which moves 26 atoms, didn't converge there. At the same structures, 94 r²SCAN barriers, none of them O₂'s, differed in VASP by 0.05 eV (root mean square; 4% of their mean), and the oxide ion's by 9%. Against the RPA at the same structures, 131 barriers of F, Cl, N₂ and the oxide ion differed by 8% in r²SCAN, 4% in HSE06, 5% in DD-PBE0 and 14% in HISS (root mean squares, over their mean of 1.3 eV). These defects' prefactors weren't tested, and nor was the harmonic approximation.", "lab_check": "We know of no measured barrier or rate that is surely this defect's, so these values are unchecked.", "cell": {"atoms": "In24 Ga24 Zn24 O96", "side_Å": 13.74, "film's_density_g/cm³": 4.75}, "site": "cell 7, site 130 (In2Ga), an O that was chosen at random, apart from its cell's others", "charges": [{"charge": "+1", "start": {"it_is": "a fluoride ion", "its_anions": [{"atom": "F", "its_metals_(and_how_many_O_each_has)": "Ga at 1.91 Å (3 O), In at 2.36 Å (4 O), In at 2.47 Å (4 O)", "Bader_charge_e": -0.8}]}, "search": "18 relaxations at neighbouring places, 9 NEBs and 8 saddles, some of which may be the same", "hops": [{"hop": "F moves to another place", "its_move_Å": 3.55, "its_metals": {"kept": "In", "lost": "InGa", "gained": "In"}, "from_its_site_at_the_start_and_the_end_Å": [0.1, 3.5], "an_O_ends_within_1_Å_of_where_it_was": false, "saddles_on_the_way": 1, "film's_change": {"furthest_move": "F by 3.55 Å", "move_over_0.5_Å": "1 F, 1 O and 1 Ga", "bonds_made": "1 In–O and 1 Zn–O"}, "saddle": {"its_unstable_mode_moves_most": "F", "its_anions": [{"atom": "F", "its_metals_(and_how_many_O_each_has)": "In at 2.09 Å (4 O)", "Bader_charge_e": -0.8}], "atoms_within_3.5_Å_of_the_moving_F_xyz": "F 0.00 0.00 0.00; In 1.40 -1.46 -0.55; O 2.70 0.19 -0.36; O -0.24 -2.74 -0.24; O 0.51 1.99 2.17; Zn 0.31 2.95 0.42; O -2.55 0.73 1.49; In 2.45 1.21 1.41; In -2.22 -2.31 -0.52; O -1.40 2.97 -0.35; O 0.49 2.20 -2.49; Ga -1.34 2.10 -2.37; O -2.82 1.19 -1.60; Ga -2.93 1.87 0.07; In 2.43 1.73 -1.83", "imaginary_wavenumber_cm⁻¹": 82}, "end": {"it_is": "a fluoride ion", "its_anions": [{"atom": "F", "its_metals_(and_how_many_O_each_has)": "In at 2.19 Å (4 O), In at 2.19 Å (4 O)", "Bader_charge_e": -0.79}]}, "end_over_the_start_eV": {"r²SCAN": 1.55, "HSE06": 1.62, "DD-PBE0": 1.7, "HISS": 1.77, "HSE06, relaxed": 1.59}, "barrier_eV": {"r²SCAN": 1.98, "HSE06": 1.99, "DD-PBE0": 2.07, "HISS": 2.13, "HSE06, relaxed": 1.99}, "barrier's_range_across_methods": {"eV": 0.15, "percent_of_their_mean": 7}, "zero-point_change_eV": -0.03, "rates": {"100 °C": {"prefactor_THz": 99.0, "log10_of_the_rate_per_second": {"r²SCAN": -12.8, "HSE06": -12.8, "DD-PBE0": -14.0, "HISS": -14.8, "HSE06, relaxed": -12.8}, "range_in_decades": 2.0}, "250 °C": {"prefactor_THz": 97.0, "log10_of_the_rate_per_second": {"r²SCAN": -5.1, "HSE06": -5.1, "DD-PBE0": -6.0, "HISS": -6.6, "HSE06, relaxed": -5.1}, "range_in_decades": 1.5}, "400 °C": {"prefactor_THz": 97.0, "log10_of_the_rate_per_second": {"r²SCAN": -0.8, "HSE06": -0.9, "DD-PBE0": -1.5, "HISS": -2.0, "HSE06, relaxed": -0.9}, "range_in_decades": 1.1}}}], "barriers_of_the_other_hops_that_were_found,_in_r²SCAN_at_the_lower_cutoff_eV": [2.32, 2.48, 3.34]}], "note_on_the_runs": "A run of rough relaxations has up to four, with the time of all and the steps of the longest.", "run_times": ["rough r²SCAN relaxations of a search, in our DFT code, 5 runs (168 atoms): 778 to 2,127 s each on 4 vCPUs (AMD EPYC, Intel Xeon).", "rough r²SCAN bands, with their saddles and descents, in our DFT code, 9 runs (168 atoms): 550 to 5,276 s each on 4 vCPUs (AMD EPYC, AMD EPYC 9755, Intel Xeon).", "r²SCAN saddle search and single point, in our DFT code (168 atoms): 389 s on 8 vCPUs (AMD EPYC 9755).", "single points in HSE06, DD-PBE0, HISS, with the search for lower states, in our DFT code, 2 runs (168 atoms): 41 to 53 s each on one H100.", "HSE06 saddle search and single point, in our DFT code (168 atoms): 49 s on one H100.", "r²SCAN relaxation and single point, in our DFT code (168 atoms): 291 s on 8 vCPUs (AMD EPYC 9755).", "HSE06 relaxation and single point, in our DFT code (168 atoms): 26 s on one H100.", "the whole cell's rough r²SCAN force constants, by finite differences, in our DFT code, 2 runs (168 atoms): 226 to 260 s each on one H100."]}